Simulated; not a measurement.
{"material": "P6₃/mmc PtSb(10-11) on Cmce Ba₂PdF₆(100)", "family": "metals on semiconductors and insulators", "design": {"substrate": "Ba2PdF6", "film": "PtSb", "fit": 1}, "method": "One abrupt interface between two stoichiometric slabs in vacuum, at 0 K, with the film strained to the substrate. Indices are on the axes of each space group's standard setting. Each crystal was relaxed beforehand in r²SCAN+rVV10 in VASP. The learned potential PET-MAD ranked its faces and endings, and with D3 chose the arrangement, and but for magnetic metals and some other magnets set the film's thinning and inner displacements and each slab's far face, which DFT holds as they are. r²SCAN+rVV10 in our DFT code (PAW, 480 eV, dipole correction) relaxed up to 6 Å on each side of the interface, and the same atoms of each slab alone, for up to three pairs of endings. The values are those of the pair with the highest work of separation less the cost of its two cuts, which is the potential's less what the bare slabs gain in DFT. Band edges are those of the unstrained bulk crystals in HSE06, plus any spin–orbit shift from r²SCAN in VASP, lined up by the atoms' potentials in each slab's middle, and followed to the interface along any field there.", "check_against_measurements": {"summary": "The barriers were compared with published measurements on 249 pairs, whatever face was measured and with a pair's two barriers related by its measured gap, and were 0.45 eV off for electrons and 0.53 for holes (root mean square), with the largest misses on wide gaps. Their differences between two substrates under one metal beat predicting none, though for electrons only narrowly without the gaps of over 5 eV, but those between two metals on one substrate didn't: they were 0.44 eV off against 0.38, though 70% of those measured at 0.2 eV or more had the right sign. The works were compared with those of 62 pairs, mostly from liquid drops on ceramics or glass and then raised by 28% (the median by which the solid metals' calculated surface energies exceed their liquids' measured surface tensions), and were 0.76 J/m² too high on average, most of all on nitrides, SiC and diamond, and their differences were worse than predicting none (1.04 against 0.54 J/m²). The dipole is unchecked. Where two metals' barriers were calculated to differ by 0.65 eV or more, the measured difference was typically a third of that, so a ranking of metals is the calculation's, and may not hold in real contacts. The 25 electron barriers that were calculated at 0.6 eV or less, with 1.5 eV or more for holes, were 0.5 eV too low on average. About a fifth of the library was added after this comparison: most of its magnets, ordered alloys and semimetals, every crystal of over 24 atoms, and those with Pr, Nd or a noble gas. Eleven electron barriers with those metals, seven of them Cr's, were then 0.77 eV off, or 0.43 without Cr on BN, which was 2.2 eV too low. Three more were stopped unfinished.", "properties": {"electron barrier": {"bar": "missed, with an error in a change of substrate of 0.63 eV, against a bar of 0.40 and 1.31 for predicting no change", "least_change_taken_as_resolved": "0.65 eV"}, "hole barrier": {"bar": "missed, with an error in a change of substrate of 0.80 eV, against a bar of 0.40 and 1.71 for predicting no change", "least_change_taken_as_resolved": "0.8 eV"}}, "failed": {"a barrier's change between two metals on one substrate": "an error of 0.44 eV, against a bar of 0.40 and 0.38 for predicting no change", "work of separation": "an error in a change of 1.04 J/m², against a bar of 0.45 and 0.54 for predicting no change"}}, "known_limit": "Against measurements of liquid metals on crystals with a gap, this method's works of separation did worse than predicting no change. They are those of ideal, clean faces, and can be many times the measured ones, above all on diamond, SiC and nitrides. Our DFT code often warns that a k-mesh, which is shifted off Γ, lacks the crystal's symmetry. For 107 bulk crystals with that warning, the HSE06 gaps were within 0.1 eV of VASP's. Its effect on the slabs is untested.", "warnings": ["Nothing tests how far the two crystals would react in time, or whether this interface could be grown. Other faces, endings or oxygen contents can give very different values."], "caution": "Some of these results are doubtful; see the notes after them.", "substrate": {"formula": "Ba2PdF6", "space_group": "Cmce", "lattice_lengths_A": [17.05, 6.141, 6.14], "face": "(100)", "cells_in_the_ending": 1, "outer_planes_before_relaxing": "F₂, Ba₂ at 1.5 Å, F₄ at 2.9 Å (the cut goes through a plane of F₄, and leaves it partly filled, with F₂)", "on_the_relaxed_bare_face": "each element's outermost atom lies at a depth of 0.0 Å for F, 1.2 Å for Ba and 3.9 Å for Pd", "hse06_gap_eV": 4.02, "r2scan_rvv10_gap_without_spin_orbit_coupling_eV": 2.19, "spin_orbit_coupling_included": true, "bare_ionisation_energy_eV": 7.8, "bare_electron_affinity_eV": 3.77}, "film": {"formula": "PtSb", "space_group": "P6_3/mmc", "lattice_lengths_A": [4.16, 4.16, 5.52], "face": "(10-11)", "cells_in_the_ending": 1, "outer_planes_before_relaxing": "Pt, PtSb at 1.4 Å, Sb at 1.8 Å", "on_the_relaxed_bare_face": "each element's outermost atom lies at a depth of 0.0 Å for Pt and 0.5 Å for Sb", "note": "The lattice lengths are the unstrained crystal's, and the bare levels the strained film's.", "bare_work_function_eV": 5.03}, "fit": "4 cells of PtSb(10-11) on 3 of Ba₂PdF₆(100), with [1-210] along [01-1], in 113.1 Å² and 226 atoms; the film is strained by +4.4% and −1.2% in the plane and −1.3% along its normal", "values": {"electron_barrier_eV": 0.99, "hole_barrier_eV": 3.03, "work_of_separation_J_per_m2": 0.59, "shortest_distance_across_A": 2.21, "interface_dipole_eV": 0.26}, "standard_errors": {}, "definitions": {"electron_barrier_eV": "The substrate's conduction edge less the Fermi level.", "hole_barrier_eV": "The Fermi level less the substrate's valence edge.", "work_of_separation_J_per_m2": "The energy to part the interface into two relaxed slabs, with the film still strained.", "shortest_distance_across_A": "The shortest distance between an atom of the substrate and one of the film.", "interface_dipole_eV": "How far joining raises the film's levels against the substrate's, from where a common vacuum level puts them."}, "search": ["the learned potential PET-MAD, with D3's dispersion, relaxed 32 placings of 2 pairs of endings, and has a work of separation of 0.68 J/m² for this one", "Ba₂PdF₆ ends, before relaxing and in one cell of its face, in F₂, Ba₂ at 1.5 Å, F₄ at 2.9 Å (the cut goes through a plane of F₄, and leaves it partly filled, with F₂)", "PtSb ends, before relaxing and in one cell of its face, in Pt, PtSb at 1.4 Å, Sb at 1.8 Å"], "other_endings": ["in the same DFT with PtSb ending in PtSb, Sb at 0.5 Å, Pt at 1.8 Å, which ranks 0.20 J/m² behind: electron barrier 1.05 eV, hole barrier 2.97 eV, dipole −0.13 eV and work of separation 0.41 J/m², with a bare work function of 4.69 eV for PtSb and Sb–F nearest across (its joined cell's furthest atom, of F, moved 1.32 Å; less sure, for a field in a slab and a rearranged joined cell)"], "bonding": "shortest distance across 2.21 Å (Sb–F, the film's atom first); contacts within 1.17 times their covalent radii and 0.7 Å of both atoms' shortest: Sb–F 1.8 per nm² at 2.21 Å, Pt–Ba 5.3 per nm² at 3.43–3.97 Å, Sb–Ba 1.8 per nm² at 3.96–3.99 Å", "structure": {"cell_A": [[6.14, 6.141, 0.0], [-12.28, 6.141, 0.0], [0.0, 0.0, 50.4]], "symbols": "F F Ba Ba F F F F Pd Pd F F F F Ba Ba F F F F Ba Ba F F F F Pd Pd F F F F Ba Ba F F F F Ba Ba F F F F Pd Pd F F F F Ba Ba F F F F Ba Ba F F F F Pd Pd F F F F Ba Ba F F F F Ba Ba F F F F Pd Pd F F F F Ba Ba F F F F Ba Ba F F F F Pd Pd F F F F Ba Ba F F F F Ba Ba F F F F Pd Pd F F F F Ba Ba F F F F Ba Ba F F F F Pd Pd F F F F Ba Ba F F F F Ba Ba F F F F Pd Pd F F F F Ba Ba F F Sb Pt Sb Pt Sb Pt Sb Pt Sb Pt Sb Pt Sb Pt Sb Pt Sb Pt Sb Pt Sb Pt Sb Pt Sb Pt Sb Pt Sb Pt Sb Pt Sb Pt Sb Pt Sb Pt Sb Pt Sb Pt Sb Pt Sb Pt Sb Pt Sb Pt Sb Pt Sb Pt Sb Pt Sb Pt Sb Pt Sb Pt Sb Pt", "substrate_atoms": 162, "positions_from_the_learned_potential_A": [[-7.62, 4.65, 6.85], [-4.65, 7.63, 6.84], [-3.07, 6.14, 8.06], [-6.13, 9.21, 8.07], [-2.07, 10.2, 9.48], [-1.0, 7.14, 9.41], [-4.05, 8.22, 9.47], [-5.14, 11.29, 9.41], [-3.07, 9.21, 10.85], [-6.14, 6.14, 10.82], [-4.06, 8.23, 12.23], [-5.15, 11.3, 12.23], [-2.08, 10.19, 12.23], [-0.99, 7.12, 12.23], [-3.07, 6.14, 13.56], [-6.14, 9.21, 13.56], [-1.53, 7.71, 15.09], [-4.6, 7.64, 15.09], [-4.6, 10.71, 15.09], [-7.67, 4.64, 15.09], [-3.07, 9.21, 16.62], [-6.14, 6.14, 16.62], [-2.08, 7.12, 17.95], [-7.13, 4.05, 17.95], [-10.2, 5.16, 17.95], [-5.15, 8.23, 17.95], [-3.07, 6.14, 19.36], [-6.14, 9.21, 19.36], [-10.2, 5.16, 20.76], [-5.15, 8.23, 20.76], [-2.08, 7.12, 20.76], [-7.13, 4.05, 20.76], [-3.07, 9.21, 22.09], [-6.14, 6.14, 22.09], [-7.67, 4.64, 23.62], [-4.6, 10.71, 23.62], [-4.6, 7.64, 23.62], [-1.53, 7.71, 23.62], [-3.07, 6.14, 25.15], [-6.14, 9.21, 25.15], [-2.31, 9.96, 26.19], [-0.82, 6.94, 26.37], [-4.24, 8.04, 26.65], [-5.25, 11.4, 26.46], [-3.09, 9.16, 27.8], [-6.15, 6.14, 27.87], [-3.88, 8.36, 29.45], [-5.12, 11.26, 29.24], [-8.06, 4.17, 28.9], [-1.16, 7.13, 29.1], [-9.19, 6.1, 30.35], [-6.14, 9.22, 30.45], [-5.37, 7.08, 31.66], [-2.29, 10.15, 31.66], [-7.62, 10.79, 6.85], [-10.78, 7.63, 6.84], [-9.21, 6.14, 8.06], [0.01, 3.07, 8.07], [-8.21, 10.2, 9.48], [-7.14, 7.14, 9.41], [-10.19, 8.22, 9.47], [1.0, 5.14, 9.41], [-9.21, 9.21, 10.85], [-12.28, 6.14, 10.82], [2.08, 2.09, 12.23], [0.99, 5.16, 12.23], [-8.22, 10.19, 12.23], [-7.13, 7.12, 12.23], [-9.21, 6.14, 13.56], [-0.0, 3.07, 13.56], [-7.67, 7.71, 15.09], [-10.74, 7.64, 15.09], [1.53, 4.57, 15.09], [4.6, 4.64, 15.09], [3.07, 3.07, 16.62], [-0.0, 0.0, 16.62], [-8.22, 7.12, 17.95], [-7.13, 10.19, 17.95], [2.08, 5.16, 17.95], [0.99, 2.09, 17.95], [-9.21, 6.14, 19.36], [-0.0, 3.07, 19.36], [2.08, 5.16, 20.76], [0.99, 2.09, 20.76], [-8.22, 7.12, 20.76], [-7.13, 10.19, 20.76], [3.07, 3.07, 22.09], [-0.0, 0.0, 22.09], [4.6, 4.64, 23.62], [1.53, 4.57, 23.62], [-10.74, 7.64, 23.62], [-7.67, 7.71, 23.62], [-9.21, 6.14, 25.15], [-0.0, 3.07, 25.15], [-8.09, 10.31, 26.64], [-7.12, 7.11, 26.48], [-10.05, 8.36, 26.3], [1.16, 5.03, 26.68], [3.07, 3.09, 27.85], [-0.04, 0.05, 27.92], [1.94, 1.99, 29.06], [0.95, 5.25, 29.55], [3.87, 3.95, 29.45], [-7.17, 7.18, 29.25], [3.2, 6.11, 30.71], [0.21, 3.02, 30.67], [-10.37, 7.7, 31.85], [-7.12, 11.08, 31.78], [-1.48, 4.65, 6.85], [1.49, 7.63, 6.84], [3.07, 6.14, 8.06], [0.01, 9.21, 8.07], [-2.07, 4.06, 9.48], [-1.0, 1.0, 9.41], [-4.05, 2.08, 9.47], [-5.14, 5.14, 9.41], [-3.07, 3.07, 10.85], [0.0, 6.14, 10.82], [-4.06, 2.09, 12.23], [-5.15, 5.16, 12.23], [-2.08, 4.05, 12.23], [-0.99, 0.98, 12.23], [3.07, 6.14, 13.56], [-0.0, 9.21, 13.56], [-1.53, 1.57, 15.09], [1.53, 7.64, 15.09], [-4.6, 4.57, 15.09], [-1.53, 4.64, 15.09], [-3.07, 3.07, 16.62], [0.0, 6.14, 16.62], [4.06, 7.12, 17.95], [-0.99, 4.05, 17.95], [-4.06, 5.16, 17.95], [0.99, 8.23, 17.95], [3.07, 6.14, 19.36], [-0.0, 9.21, 19.36], [-4.06, 5.16, 20.76], [0.99, 8.23, 20.76], [4.06, 7.12, 20.76], [-0.99, 4.05, 20.76], [-3.07, 3.07, 22.09], [0.0, 6.14, 22.09], [-1.53, 4.64, 23.62], [-4.6, 4.57, 23.62], [1.53, 7.64, 23.62], [-1.53, 1.57, 23.62], [3.07, 6.14, 25.15], [-0.0, 9.21, 25.15], [-2.06, 4.07, 26.65], [-1.06, 1.08, 26.61], [-4.03, 2.12, 26.6], [-5.15, 5.12, 26.52], [-3.02, 3.04, 28.03], [0.04, 6.08, 27.93], [2.11, 8.14, 29.43], [-5.21, 5.12, 29.3], [-2.0, 3.95, 29.5], [-0.93, 1.01, 29.44], [-3.16, 6.09, 30.57], [-0.15, 9.14, 30.44], [-0.95, 6.97, 31.77], [-4.14, 3.9, 31.72], [1.47, 2.24, 43.56], [-11.13, 5.63, 43.17], [-8.49, 6.06, 43.19], [-0.6, 1.25, 41.91], [-11.16, 5.68, 40.57], [-8.38, 5.97, 40.43], [0.55, 3.17, 40.25], [-10.02, 7.61, 38.92], [-8.3, 5.89, 37.66], [0.59, 3.09, 37.47], [0.31, 0.33, 37.29], [-4.05, 10.97, 36.03], [0.65, 2.91, 34.73], [-11.96, 6.33, 34.61], [-9.2, 6.74, 34.24], [-1.49, 1.95, 33.55], [4.54, 5.31, 43.56], [-8.06, 8.7, 43.17], [-5.42, 9.13, 43.19], [2.47, 4.32, 41.91], [-8.09, 8.75, 40.57], [-5.31, 9.04, 40.43], [3.62, 6.24, 40.25], [-6.95, 10.68, 38.92], [-5.22, 8.96, 37.67], [3.66, 6.16, 37.47], [3.38, 3.39, 37.29], [-7.11, 7.9, 36.05], [3.74, 5.98, 34.74], [-8.87, 9.39, 34.6], [-6.11, 9.8, 34.28], [1.61, 5.01, 33.58], [-4.67, 5.31, 43.56], [-4.99, 2.56, 43.17], [-2.35, 2.99, 43.19], [-6.74, 4.32, 41.91], [-5.02, 2.61, 40.57], [-2.24, 2.9, 40.43], [-5.58, 6.24, 40.25], [-3.88, 4.54, 38.92], [-2.18, 2.84, 37.62], [-5.57, 6.1, 37.45], [-5.82, 3.34, 37.19], [2.11, 7.87, 36.01], [-5.6, 6.02, 34.76], [0.14, 9.02, 34.46], [-3.5, 3.47, 33.77], [-7.47, 4.96, 33.44], [-1.6, 8.39, 43.56], [-1.92, 5.63, 43.17], [0.72, 6.06, 43.19], [-3.67, 7.39, 41.91], [-1.95, 5.68, 40.57], [0.83, 5.97, 40.43], [-2.52, 9.31, 40.25], [-0.81, 7.61, 38.92], [0.89, 5.91, 37.62], [-2.5, 9.17, 37.45], [-2.76, 6.41, 37.19], [-0.97, 4.79, 36.02], [-2.53, 9.1, 34.76], [-2.93, 5.93, 34.45], [-0.4, 6.53, 33.82], [-4.39, 8.02, 33.44]], "relaxed_positions_A": [[-7.62, 4.65, 6.85], [-4.65, 7.63, 6.84], [-3.07, 6.14, 8.06], [-6.13, 9.21, 8.07], [-2.07, 10.2, 9.48], [-1.0, 7.14, 9.41], [-4.05, 8.22, 9.47], [-5.14, 11.29, 9.41], [-3.07, 9.21, 10.85], [-6.14, 6.14, 10.82], [-4.06, 8.23, 12.23], [-5.15, 11.3, 12.23], [-2.08, 10.19, 12.23], [-0.99, 7.12, 12.23], [-3.07, 6.14, 13.56], [-6.14, 9.21, 13.56], [-1.53, 7.71, 15.09], [-4.6, 7.64, 15.09], [-4.6, 10.71, 15.09], [-7.67, 4.64, 15.09], [-3.07, 9.21, 16.62], [-6.14, 6.14, 16.62], [-2.08, 7.12, 17.95], [-7.13, 4.05, 17.95], [-10.2, 5.16, 17.95], [-5.15, 8.23, 17.95], [-3.07, 6.14, 19.36], [-6.14, 9.21, 19.36], [-10.2, 5.16, 20.76], [-5.15, 8.23, 20.76], [-2.08, 7.12, 20.76], [-7.13, 4.05, 20.76], [-3.07, 9.21, 22.09], [-6.14, 6.14, 22.09], [-7.67, 4.64, 23.62], [-4.6, 10.71, 23.62], [-4.6, 7.64, 23.62], [-1.53, 7.71, 23.62], [-3.07, 6.14, 25.15], [-6.14, 9.21, 25.15], [-2.36, 9.9, 26.11], [-0.8, 6.91, 26.32], [-4.27, 8.02, 26.66], [-5.26, 11.41, 26.41], [-3.1, 9.16, 27.77], [-6.16, 6.14, 27.85], [-3.86, 8.39, 29.42], [-5.09, 11.27, 29.2], [-8.03, 4.19, 28.8], [-1.15, 7.16, 29.05], [-9.18, 6.13, 30.38], [-6.14, 9.25, 30.46], [-5.4, 7.07, 31.52], [-2.36, 10.12, 31.52], [-7.62, 10.79, 6.85], [-10.78, 7.63, 6.84], [-9.21, 6.14, 8.06], [0.01, 3.07, 8.07], [-8.21, 10.2, 9.48], [-7.14, 7.14, 9.41], [-10.19, 8.22, 9.47], [1.0, 5.14, 9.41], [-9.21, 9.21, 10.85], [-12.28, 6.14, 10.82], [2.08, 2.09, 12.23], [0.99, 5.16, 12.23], [-8.22, 10.19, 12.23], [-7.13, 7.12, 12.23], [-9.21, 6.14, 13.56], [0.0, 3.07, 13.56], [-7.67, 7.71, 15.09], [-10.74, 7.64, 15.09], [1.53, 4.57, 15.09], [4.6, 4.64, 15.09], [3.07, 3.07, 16.62], [0.0, 0.0, 16.62], [-8.22, 7.12, 17.95], [-7.13, 10.19, 17.95], [2.08, 5.16, 17.95], [0.99, 2.09, 17.95], [-9.21, 6.14, 19.36], [0.0, 3.07, 19.36], [2.08, 5.16, 20.76], [0.99, 2.09, 20.76], [-8.22, 7.12, 20.76], [-7.13, 10.19, 20.76], [3.07, 3.07, 22.09], [0.0, 0.0, 22.09], [4.6, 4.64, 23.62], [1.53, 4.57, 23.62], [-10.74, 7.64, 23.62], [-7.67, 7.71, 23.62], [-9.21, 6.14, 25.15], [0.0, 3.07, 25.15], [-8.07, 10.34, 26.65], [-7.11, 7.11, 26.42], [-9.99, 8.42, 26.22], [1.16, 5.02, 26.67], [3.06, 3.11, 27.83], [-0.03, 0.07, 27.9], [1.9, 2.0, 28.97], [0.96, 5.29, 29.51], [3.8, 3.94, 29.47], [-7.19, 7.21, 29.18], [3.2, 6.17, 30.74], [0.19, 3.07, 30.68], [-10.38, 7.79, 31.76], [-7.11, 11.16, 31.69], [-1.48, 4.65, 6.85], [1.49, 7.63, 6.84], [3.07, 6.14, 8.06], [0.01, 9.21, 8.07], [-2.07, 4.06, 9.48], [-1.0, 1.0, 9.41], [-4.05, 2.08, 9.47], [-5.14, 5.14, 9.41], [-3.07, 3.07, 10.85], [0.0, 6.14, 10.82], [-4.06, 2.09, 12.23], [-5.15, 5.16, 12.23], [-2.08, 4.05, 12.23], [-0.99, 0.98, 12.23], [3.07, 6.14, 13.56], [0.0, 9.21, 13.56], [-1.53, 1.57, 15.09], [1.53, 7.64, 15.09], [-4.6, 4.57, 15.09], [-1.53, 4.64, 15.09], [-3.07, 3.07, 16.62], [0.0, 6.14, 16.62], [4.06, 7.12, 17.95], [-0.99, 4.05, 17.95], [-4.06, 5.16, 17.95], [0.99, 8.23, 17.95], [3.07, 6.14, 19.36], [0.0, 9.21, 19.36], [-4.06, 5.16, 20.76], [0.99, 8.23, 20.76], [4.06, 7.12, 20.76], [-0.99, 4.05, 20.76], [-3.07, 3.07, 22.09], [0.0, 6.14, 22.09], [-1.53, 4.64, 23.62], [-4.6, 4.57, 23.62], [1.53, 7.64, 23.62], [-1.53, 1.57, 23.62], [3.07, 6.14, 25.15], [0.0, 9.21, 25.15], [-2.07, 4.07, 26.6], [-1.08, 1.1, 26.57], [-4.03, 2.13, 26.55], [-5.15, 5.12, 26.48], [-3.04, 3.05, 28.0], [0.05, 6.09, 27.9], [2.09, 8.16, 29.37], [-5.23, 5.11, 29.26], [-2.02, 3.98, 29.44], [-0.92, 1.05, 29.42], [-3.19, 6.12, 30.59], [-0.18, 9.17, 30.51], [-0.96, 6.96, 31.75], [-4.13, 3.91, 31.71], [1.46, 2.21, 43.52], [-11.14, 5.6, 43.13], [-8.5, 6.03, 43.15], [-0.61, 1.22, 41.87], [-11.17, 5.65, 40.54], [-8.39, 5.94, 40.39], [0.55, 3.14, 40.21], [-10.03, 7.58, 38.88], [-8.26, 5.84, 37.64], [0.64, 3.04, 37.4], [0.3, 0.29, 37.29], [-4.03, 10.96, 36.07], [0.68, 2.88, 34.64], [-11.94, 6.31, 34.61], [-9.19, 6.72, 34.31], [-1.49, 1.95, 33.54], [4.53, 5.28, 43.52], [-8.07, 8.67, 43.13], [-5.43, 9.1, 43.15], [2.46, 4.29, 41.87], [-8.1, 8.72, 40.54], [-5.32, 9.01, 40.39], [3.62, 6.21, 40.21], [-6.96, 10.65, 38.88], [-5.19, 8.91, 37.64], [3.71, 6.12, 37.41], [3.37, 3.37, 37.28], [-7.1, 7.89, 36.08], [3.76, 5.95, 34.65], [-8.86, 9.37, 34.59], [-6.12, 9.78, 34.32], [1.61, 5.01, 33.55], [-4.68, 5.28, 43.52], [-5.0, 2.53, 43.13], [-2.36, 2.96, 43.15], [-6.75, 4.29, 41.87], [-5.03, 2.58, 40.54], [-2.25, 2.87, 40.39], [-5.59, 6.21, 40.21], [-3.89, 4.51, 38.88], [-2.15, 2.81, 37.56], [-5.54, 6.0, 37.34], [-5.81, 3.28, 37.19], [2.12, 7.82, 36.0], [-5.61, 5.91, 34.67], [0.18, 9.06, 34.47], [-3.44, 3.51, 33.77], [-7.59, 4.91, 33.46], [-1.61, 8.35, 43.52], [-1.93, 5.6, 43.13], [0.71, 6.03, 43.15], [-3.68, 7.36, 41.87], [-1.96, 5.65, 40.54], [0.82, 5.94, 40.39], [-2.52, 9.28, 40.21], [-0.82, 7.58, 38.88], [0.92, 5.88, 37.57], [-2.48, 9.07, 37.34], [-2.74, 6.35, 37.18], [-0.95, 4.76, 36.0], [-2.53, 8.97, 34.68], [-2.89, 5.98, 34.46], [-0.34, 6.57, 33.84], [-4.51, 7.98, 33.45]], "largest_force_eV_per_A": 0.072}, "notes_on_the_results": {"warnings": ["The slab of Ba₂PdF₆ carries a field, by which its levels are put 0.19 eV lower at the interface than in its middle. The values are less sure for that.", "Ba₂PdF₆'s bare levels, and so the dipole, are those of its partly filled plane, and may be far from a real surface's. So may the line-up, where the crystals hardly bond.", "The joined cell has rearranged, moving an atom of F in Ba₂PdF₆ by 2.7 Å, and another search could end elsewhere."]}, "run_times": ["structure search with the learned potential PET-MAD and D3 (226 atoms): 895 s on 16 vCPUs (AMD EPYC).", "r²SCAN+rVV10 potentials and edges of a bulk crystal in our DFT code (18 atoms): 8 s on 16 vCPUs (AMD EPYC).", "HSE06 band edges of a bulk crystal in our DFT code (18 atoms): 13 s on 16 vCPUs (AMD EPYC).", "r²SCAN+rVV10 relaxation of a slab in our DFT code, 5 runs (64 to 226 atoms): 118 to 1,531 s each on 16 vCPUs (AMD EPYC).", "r²SCAN+rVV10 single point of a slab in our DFT code, 3 runs (162 to 226 atoms): 440 to 1,444 s each on 60 vCPUs (Intel Xeon).", "r²SCAN+rVV10 single point of a slab in our DFT code, 2 runs (64 atoms): 128 to 151 s each on 16 vCPUs (AMD EPYC, Intel Xeon)."]}